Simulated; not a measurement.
{"series": "Core-level shifts of the host's atoms around an interstitial guest next to a vacancy of Te in zinc-blende CdTe", "what_changes": "the guest and the charge, and with them at times the shape or the kind of site", "about": "These values are gathered from the members' own records, and the series may have further members that aren't given here. A pair of members is compared in the methods that have both. The methods disagree on it if two put it in opposite orders, each by more than any stated margin, and it's otherwise too close to tell if one is within that margin. Signs are counted likewise. A percentage is null where the mean size is within the margin. Agreement between methods doesn't show that they're right.", "quantities": [{"quantity": "the Cd 3d shift of the defect's own Cd, or else of the one whose bonds it changes most, or if our count of bonds finds none, of the one within 5.5 Å that has the largest initial-state shift, against its own site in the perfect crystal (or, if it's on none, the mean of the sites), in eV", "methods_and_checks": ["Each is a ΔSCF shift in VASP, with a whole core hole, on r²SCAN's structure in a cell of 216 sites, and is positive for a higher binding energy. A small v is a vacancy. This method missed its lab check: r²SCAN's shifts of hosts' atoms were a mean 56% off those measured for the same bonds at surfaces, at interfaces and in films, mostly too large at charged defects and too small at neutral ones, and its shifts of guests were 89% off. That of Si–H in silicon had the wrong sign, and no metal's line was checked."], "members": [{"member": "v_Te–H_i(+1)", "note": "The Cd is on or near a site of its own, 1.9 Å from the nearest part of the defect, and has 1 H at 1.95 Å and 3 Te at 2.84 to 2.96 Å.", "r²SCAN": 0.4, "HSE06": 0.44, "PBEsol": 0.37}, {"member": "v_Te–H_i(-1)", "note": "The Cd is on or near a site of its own, 2.2 Å from the nearest part of the defect, and has 1 Cd at 2.77 Å and 3 Te at 2.94 to 3.25 Å.", "r²SCAN": -0.62, "HSE06": -0.63, "PBEsol": -0.58}], "agreement": {"margin": 0.1, "all methods": {"on_each_member's_sign": {"agree": 2, "disagree": 0}, "on_each_pair's_order": {"agree": 1, "disagree": 0}}, "HSE06 against r²SCAN": {"on_each_member's_sign": {"agree": 2, "disagree": 0}, "on_each_pair's_order": {"agree": 1, "disagree": 0}, "mean_difference": 0.015, "mean_absolute_difference_as_percent_of_the_mean_size": 4.9, "mean_absolute_difference_in_changes_between_members_as_percent_of_their_mean_size": 4.9}, "PBEsol against r²SCAN": {"on_each_member's_sign": {"agree": 2, "disagree": 0}, "on_each_pair's_order": {"agree": 1, "disagree": 0}, "mean_difference": 0.005, "mean_absolute_difference_as_percent_of_the_mean_size": 6.9, "mean_absolute_difference_in_changes_between_members_as_percent_of_their_mean_size": 6.9}}}, {"quantity": "the Te 3d shift of the defect's own Te, or else of the one whose bonds it changes most, or if our count of bonds finds none, of the one within 5.5 Å that has the largest initial-state shift, against its own site in the perfect crystal (or, if it's on none, the mean of the sites), in eV", "methods_and_checks": ["Each is a ΔSCF shift in VASP, with a whole core hole, on r²SCAN's structure in a cell of 216 sites, and is positive for a higher binding energy. A small v is a vacancy. This method missed its lab check: r²SCAN's shifts of hosts' atoms were a mean 56% off those measured for the same bonds at surfaces, at interfaces and in films, mostly too large at charged defects and too small at neutral ones, and its shifts of guests were 89% off. That of Si–H in silicon had the wrong sign, and no metal's line was checked."], "members": [{"member": "v_Te–H_i(+1)", "note": "The Te is on or near a site of its own, 4.7 Å from the nearest part of the defect, and has 4 Cd at 2.76 to 2.87 Å. It was chosen for its initial-state shift.", "r²SCAN": 0.37, "HSE06": 0.38, "PBEsol": 0.34}, {"member": "v_Te–H_i(-1)", "note": "The Te is on or near a site of its own, 4.3 Å from the nearest part of the defect, and has 4 Cd at 2.82 to 3.25 Å.", "r²SCAN": -0.35, "HSE06": -0.35, "PBEsol": -0.32}], "agreement": {"margin": 0.1, "all methods": {"on_each_member's_sign": {"agree": 2, "disagree": 0}, "on_each_pair's_order": {"agree": 1, "disagree": 0}}, "HSE06 against r²SCAN": {"on_each_member's_sign": {"agree": 2, "disagree": 0}, "on_each_pair's_order": {"agree": 1, "disagree": 0}, "mean_difference": 0.005, "mean_absolute_difference_as_percent_of_the_mean_size": 1.4, "mean_absolute_difference_in_changes_between_members_as_percent_of_their_mean_size": 1.4}, "PBEsol against r²SCAN": {"on_each_member's_sign": {"agree": 2, "disagree": 0}, "on_each_pair's_order": {"agree": 1, "disagree": 0}, "mean_difference": 0.0, "mean_absolute_difference_as_percent_of_the_mean_size": 8.3, "mean_absolute_difference_in_changes_between_members_as_percent_of_their_mean_size": 8.3}}}]}